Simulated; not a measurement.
{"formula": "Mg3Mo2O8(SeO3)", "space_group": "P-1", "property": "band gap", "method": {"name": "HSE06, without phonons or spin–orbit coupling, but for the values that name the coupling", "program": "dft"}, "notes": ["Coordinates of k are in the reciprocal axes of the conventional cell."], "values": {"band_gap_eV": 4.04, "gap_type": "indirect", "valence_top_at": "zone-boundary point k = (0, 0.5, 0.5)", "conduction_bottom_at": "zone-boundary point k = (0.5, 0, 0.5)", "least_direct_gap_eV": 4.08, "least_direct_gap_at": "zone-boundary point k = (0, 0.5, 0)", "band_gap_with_spin_orbit_eV": 4.03}, "structure": {"cell": {"a": 6.533, "b": 6.549, "c": 10.007, "alpha": 74.41, "beta": 87.04, "gamma": 85.1}, "sites": [["Mg", "2i", 0.0323, 0.2985, 0.1258], ["Mg", "2i", 0.2326, 0.689, 0.6095], ["Mg", "2i", 0.3397, 0.3184, 0.8709], ["Mo", "2i", 0.1081, 0.7058, 0.2354], ["Mo", "2i", 0.2122, 0.2844, 0.4999], ["Se", "2i", 0.4716, 0.8538, 0.8151], ["O", "2i", 0.0152, 0.3669, 0.9088], ["O", "2i", 0.0637, 0.9787, 0.1934], ["O", "2i", 0.0832, 0.3404, 0.3273], ["O", "2i", 0.124, 0.6501, 0.4346], ["O", "2i", 0.2027, 0.0114, 0.557], ["O", "2i", 0.218, 0.354, 0.6723], ["O", "2i", 0.2895, 0.668, 0.8136], ["O", "2i", 0.3399, 0.9962, 0.9086], ["O", "2i", 0.3507, 0.3008, 0.0747], ["O", "2i", 0.3662, 0.6648, 0.1979], ["O", "2i", 0.4654, 0.32, 0.4456]], "relaxed_in": "r²SCAN", "starting_structure": "a guess, made by putting other elements into another crystal's structure, and relaxing or resizing it with learned potentials"}, "ground_state": {"method": "r²SCAN", "program": "dft", "energy_above_hull_meV_per_atom": 5, "band_gap_eV": 3.09, "magnetic_order": "none"}, "notes_on_the_results": {"notes": ["The gap with spin–orbit coupling is HSE06's, less the 0.01 eV that the coupling takes from the gap in r²SCAN on this structure."], "on_the_method": {"known_error": "In our tests on 35 oxides of early transition metals to which it gave over 4 eV, HSE06's gap was always wider than the measured one, mostly an edge of absorption, by 1.0 eV on average."}}, "run_times": {"this_property": ["HSE06 single point with band energies (34 atoms, 18 k-points, bands at 9 k-points): 47 s on 16 vCPUs (AMD EPYC).", "r²SCAN+SOC single point with band energies (34 atoms, 24 k-points, with a search for the band edges over many further k-points): 34 s on 16 vCPUs (AMD EPYC).", "Together these used 22 vCPU-minutes.", "Of these, the runs added for a study of the band edges with spin–orbit coupling (methods run: r²SCAN+SOC) used 9.1 vCPU-minutes.", "A calculation may also rest on runs that weren't added for it."]}}